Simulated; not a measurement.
{"series": "Competing phases: perovskite BaTiO₃ with n times 1 Ca for Ba, with its cations in a quasi-random order, stress-free", "what_changes": "the share", "about": "These values are gathered from the members' own records, and the series may have further members that aren't given here. A pair of members is compared in the methods that have both. The methods disagree on it if two put it in opposite orders, each by more than any stated margin, and it's otherwise too close to tell if one is within that margin. Signs are counted likewise. A percentage is null where the mean size is within the margin. Agreement between methods doesn't show that they're right.", "quantities": [{"quantity": "its energy over the compounds into which it could split, in meV per formula unit", "methods_and_checks": ["DFT in VASP at 0 K, in small ordered cells, from structures that the learned potential PET-MAD proposed. Each functional has its own relaxations, but for HSE06, which is on the r²SCAN+rVV10 structures. For such cells it has no check against measurements. A doped cell is one arrangement in one shape of cell, either of which can decide the sign of a change."], "members": [{"member": "n = 1 in 8 formula units, Ba₇CaTi₈O₂₄", "r²SCAN+rVV10": 65.0, "PBEsol": 57.4, "LDA": 66.5, "HSE06": 58.0}, {"member": "n = 2 in 8 formula units, Ba₆Ca₂Ti₈O₂₄", "note": "As the cell repeats, its added Ca atoms form endless rows of sites under 4 Å apart.", "r²SCAN+rVV10": 107.6, "PBEsol": 94.7, "LDA": 111.6, "HSE06": 91.7}, {"member": "n = 3 in 8 formula units, Ba₅Ca₃Ti₈O₂₄", "note": "As the cell repeats, its added Ca atoms form endless sheets of sites under 4 Å apart.", "r²SCAN+rVV10": 145.6, "PBEsol": 129.6, "LDA": 156.3, "HSE06": 119.1}, {"member": "n = 4 in 8 formula units, Ba₄Ca₄Ti₈O₂₄", "note": "As the cell repeats, its added Ca atoms form an endless network of sites under 4 Å apart. ", "r²SCAN+rVV10": 168.8, "PBEsol": 147.2, "LDA": 178.5, "HSE06": 132.6}, {"member": "n = 5 in 8 formula units, Ba₃Ca₅Ti₈O₂₄", "note": "As the cell repeats, its remaining Ba atoms form endless sheets of sites under 4 Å apart. ", "r²SCAN+rVV10": 163.2, "PBEsol": 146.0, "LDA": 173.3, "HSE06": 134.5}, {"member": "n = 6 in 8 formula units, Ba₂Ca₆Ti₈O₂₄", "note": "As the cell repeats, its remaining Ba atoms form endless rows of sites under 4 Å apart. ", "r²SCAN+rVV10": 122.7, "PBEsol": 109.2, "LDA": 128.1, "HSE06": 106.3}, {"member": "n = 7 in 8 formula units, BaCa₇Ti₈O₂₄"}]}]}